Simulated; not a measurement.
{"material": "I4/mmm ZrH₂(112) on F-43m CdS(110)", "family": "metals on semiconductors and insulators", "design": {"substrate": "CdS F-43m", "film": "ZrH2", "fit": 1}, "method": "One abrupt interface between two stoichiometric slabs in vacuum, at 0 K, with the film strained to the substrate. Indices are on the axes of each space group's standard setting. Each crystal was relaxed beforehand in r²SCAN+rVV10 in VASP. The learned potential PET-MAD ranked its faces and endings, and with D3 chose the arrangement, and but for magnetic metals and some other magnets set the film's thinning and inner displacements and each slab's far face, which DFT holds as they are. r²SCAN+rVV10 in our DFT code (PAW, 480 eV, dipole correction) relaxed up to 6 Å on each side of the interface, and the same atoms of each slab alone, for up to three pairs of endings. The values are those of the pair with the highest work of separation less the cost of its two cuts, which is the potential's less what the bare slabs gain in DFT. Band edges are those of the unstrained bulk crystals in HSE06, plus any spin–orbit shift from r²SCAN in VASP, lined up by the atoms' potentials in each slab's middle, and followed to the interface along any field there.", "check_against_measurements": {"summary": "The barriers were compared with published measurements on 249 pairs, whatever face was measured and with a pair's two barriers related by its measured gap, and were 0.45 eV off for electrons and 0.53 for holes (root mean square), with the largest misses on wide gaps. Their differences between two substrates under one metal beat predicting none, though for electrons only narrowly without the gaps of over 5 eV, but those between two metals on one substrate didn't: they were 0.44 eV off against 0.38, though 70% of those measured at 0.2 eV or more had the right sign. The works were compared with those of 62 pairs, mostly from liquid drops on ceramics or glass and then raised by 28% (the median by which the solid metals' calculated surface energies exceed their liquids' measured surface tensions), and were 0.76 J/m² too high on average, most of all on nitrides, SiC and diamond, and their differences were worse than predicting none (1.04 against 0.54 J/m²). The dipole is unchecked. Where two metals' barriers were calculated to differ by 0.65 eV or more, the measured difference was typically a third of that, so a ranking of metals is the calculation's, and may not hold in real contacts. The 25 electron barriers that were calculated at 0.6 eV or less, with 1.5 eV or more for holes, were 0.5 eV too low on average. About a fifth of the library was added after this comparison: most of its magnets, ordered alloys and semimetals, every crystal of over 24 atoms, and those with Pr, Nd or a noble gas. Eleven electron barriers with those metals, seven of them Cr's, were then 0.77 eV off, or 0.43 without Cr on BN, which was 2.2 eV too low. Three more were stopped unfinished.", "properties": {"electron barrier": {"bar": "missed, with an error in a change of substrate of 0.63 eV, against a bar of 0.40 and 1.31 for predicting no change", "least_change_taken_as_resolved": "0.65 eV"}, "hole barrier": {"bar": "missed, with an error in a change of substrate of 0.80 eV, against a bar of 0.40 and 1.71 for predicting no change", "least_change_taken_as_resolved": "0.8 eV"}}, "failed": {"a barrier's change between two metals on one substrate": "an error of 0.44 eV, against a bar of 0.40 and 0.38 for predicting no change", "work of separation": "an error in a change of 1.04 J/m², against a bar of 0.45 and 0.54 for predicting no change"}}, "known_limit": "Against measurements of liquid metals on crystals with a gap, this method's works of separation did worse than predicting no change. They are those of ideal, clean faces, and can be many times the measured ones, above all on diamond, SiC and nitrides. Our DFT code often warns that a k-mesh, which is shifted off Γ, lacks the crystal's symmetry. For 107 bulk crystals with that warning, the HSE06 gaps were within 0.1 eV of VASP's. Its effect on the slabs is untested.", "warnings": ["Nothing tests how far the two crystals would react in time, or whether this interface could be grown. Other faces, endings or oxygen contents can give very different values."], "caution": "Some of these results are doubtful; see the notes after them.", "substrate": {"formula": "CdS", "space_group": "F-43m", "lattice_lengths_A": [5.862, 5.862, 5.862], "face": "(110)", "cells_in_the_ending": 1, "outer_planes_before_relaxing": "CdS, CdS at 2.1 Å", "on_the_relaxed_bare_face": "each element's outermost atom lies at a depth of 0.0 Å for S and 0.7 Å for Cd", "hse06_gap_eV": 2.11, "r2scan_rvv10_gap_without_spin_orbit_coupling_eV": 1.5, "spin_orbit_coupling_included": true, "bare_ionisation_energy_eV": 6.69, "bare_electron_affinity_eV": 4.58}, "film": {"formula": "ZrH2", "space_group": "I4/mmm", "lattice_lengths_A": [3.508, 3.508, 4.443], "face": "(112)", "cells_in_the_ending": 1, "outer_planes_before_relaxing": "ZrH₂, ZrH₂ at 1.7 Å", "on_the_relaxed_bare_face": "each element's outermost atom lies at a depth of 0.0 Å for H and 0.3 Å for Zr", "note": "The lattice lengths are the unstrained crystal's, and the bare levels the strained film's.", "bare_work_function_eV": 3.09}, "fit": "3 cells of ZrH₂(112) on 2 of CdS(110), with [1-31] along [001], in 48.6 Å² and 107 atoms; the film is strained by +1.6% and −3.5% in the plane and +1.9% along its normal", "values": {"electron_barrier_eV": -0.02, "hole_barrier_eV": 2.13, "work_of_separation_J_per_m2": 1.45, "shortest_distance_across_A": 2.39, "interface_dipole_eV": -1.47}, "standard_errors": {"electron_barrier_eV": 0.2, "hole_barrier_eV": 0.2, "interface_dipole_eV": 0.2}, "definitions": {"electron_barrier_eV": "The substrate's conduction edge less the Fermi level.", "hole_barrier_eV": "The Fermi level less the substrate's valence edge.", "work_of_separation_J_per_m2": "The energy to part the interface into two relaxed slabs, with the film still strained.", "shortest_distance_across_A": "The shortest distance between an atom of the substrate and one of the film.", "interface_dipole_eV": "How far joining raises the film's levels against the substrate's, from where a common vacuum level puts them.", "standard_errors": "Rough allowances for tied endings, a field in a slab, charge in r²SCAN's bands or a semimetal's gap on the k-mesh. They aren't statistical, and leave out the method's own error."}, "search": ["the learned potential PET-MAD, with D3's dispersion, relaxed 32 placings, and has a work of separation of 1.60 J/m² for this one", "CdS ends, before relaxing and in one cell of its face, in CdS, CdS at 2.1 Å", "ZrH₂ ends, before relaxing and in one cell of its face, in ZrH₂, ZrH₂ at 1.7 Å"], "other_endings": [], "bonding": "shortest distance across 2.39 Å (H–S, the film's atom first); contacts within 1.17 times their covalent radii and 0.7 Å of both atoms' shortest: Zr–S 8.2 per nm² at 2.59–2.68 Å, Zr–Cd 8.2 per nm² at 2.98–3.16 Å", "structure": {"cell_A": [[0.0, 5.862, 0.0], [-8.29, 0.0, 0.0], [0.0, 0.0, 48.0]], "symbols": "Cd S Cd S Cd S Cd S Cd S Cd S Cd S Cd S Cd S Cd S Cd S Cd S Cd S Cd S Cd S Cd S Cd S Cd S Cd S Cd S Cd S Cd S Zr H H Zr H H Zr H H Zr H H Zr H H Zr H H Zr H H Zr H H Zr H H Zr H H Zr H H Zr H H Zr H H Zr H H Zr H H Zr H H Zr H H Zr H H Zr H H Zr H H Zr H H", "substrate_atoms": 44, "positions_from_the_learned_potential_A": [[-4.14, 0.44, 7.97], [-2.06, 1.59, 7.33], [-2.07, 2.96, 9.42], [-4.14, 4.42, 9.59], [-4.14, 0.05, 11.66], [-2.07, 1.51, 11.56], [-2.07, 2.93, 13.67], [-4.15, 4.4, 13.67], [-4.15, 0.0, 15.74], [-2.07, 1.47, 15.74], [-2.07, 2.93, 17.81], [-4.15, 4.4, 17.81], [-4.15, 0.0, 19.89], [-2.07, 1.47, 19.89], [-2.07, 2.93, 21.96], [-4.15, 4.4, 21.96], [-4.21, 0.05, 23.96], [-2.07, 1.41, 24.02], [-2.03, 3.07, 25.87], [-4.21, 4.37, 25.97], [-3.52, 5.75, 27.99], [-1.88, 2.48, 28.36], [-8.28, 0.44, 7.97], [-6.21, 1.59, 7.33], [-6.21, 2.96, 9.42], [-8.28, 4.42, 9.59], [-8.29, 0.05, 11.66], [-6.21, 1.51, 11.56], [-6.22, 2.93, 13.67], [0.0, 4.4, 13.67], [0.0, 0.0, 15.74], [-6.22, 1.47, 15.74], [-6.22, 2.93, 17.81], [0.0, 4.4, 17.81], [0.0, 0.0, 19.89], [-6.22, 1.47, 19.89], [-6.22, 2.93, 21.96], [0.0, 4.4, 21.96], [-8.22, 0.03, 23.99], [-6.22, 1.55, 24.1], [-6.25, 2.86, 26.29], [-8.22, 4.44, 26.07], [-0.53, 5.4, 28.34], [-6.59, 1.16, 28.24], [-2.96, 4.25, 40.32], [-3.67, 0.31, 40.67], [-2.24, 2.32, 40.67], [-2.92, 1.29, 38.95], [-0.86, 1.26, 38.83], [-2.21, 5.22, 38.82], [-2.84, 4.16, 37.16], [-3.52, 0.27, 37.19], [-2.16, 2.19, 37.19], [-2.75, 1.16, 35.5], [-0.68, 1.16, 35.5], [-2.06, 5.07, 35.5], [-2.69, 4.05, 33.81], [-3.4, 0.13, 33.83], [-1.97, 2.12, 33.83], [-2.64, 1.1, 32.17], [-0.54, 1.1, 32.04], [-1.95, 4.98, 32.09], [-2.59, 4.03, 30.3], [-3.33, 0.11, 30.52], [-1.86, 2.19, 30.75], [-5.72, 0.34, 40.32], [-6.43, 2.26, 40.67], [-5.0, 4.28, 40.67], [-5.68, 3.24, 38.95], [-3.63, 3.22, 38.83], [-4.97, 1.31, 38.82], [-5.61, 0.25, 37.16], [-6.29, 2.22, 37.19], [-4.92, 4.15, 37.19], [-5.51, 3.12, 35.5], [-3.44, 3.12, 35.5], [-4.82, 1.16, 35.5], [-5.47, 0.14, 33.81], [-6.13, 2.11, 33.77], [-4.76, 4.06, 33.8], [-5.4, 3.08, 32.05], [-3.33, 3.08, 32.07], [-4.73, 1.12, 32.08], [-5.38, 0.2, 30.37], [-6.18, 2.04, 30.59], [-4.69, 4.06, 30.32], [-0.2, 2.3, 40.32], [-0.9, 4.22, 40.67], [-7.77, 0.37, 40.67], [-0.15, 5.19, 38.95], [-6.39, 5.17, 38.83], [-7.73, 3.26, 38.82], [-0.08, 2.21, 37.16], [-0.76, 4.17, 37.19], [-7.69, 0.24, 37.19], [-8.28, 5.07, 35.5], [-6.2, 5.07, 35.5], [-7.59, 3.12, 35.5], [-8.2, 2.1, 33.78], [-0.61, 4.05, 33.78], [-7.53, 0.14, 33.77], [-8.17, 4.97, 32.04], [-6.09, 5.04, 32.04], [-7.5, 3.01, 32.02], [-8.22, 1.99, 30.2], [-0.55, 3.93, 30.42], [-7.42, 0.14, 30.51]], "relaxed_positions_A": [[-4.14, 0.44, 7.97], [-2.06, 1.59, 7.33], [-2.07, 2.96, 9.42], [-4.14, 4.42, 9.59], [-4.14, 0.05, 11.66], [-2.07, 1.51, 11.56], [-2.07, 2.93, 13.67], [-4.15, 4.4, 13.67], [-4.15, 0.0, 15.74], [-2.07, 1.47, 15.74], [-2.07, 2.93, 17.81], [-4.15, 4.4, 17.81], [-4.15, 0.0, 19.89], [-2.07, 1.47, 19.89], [-2.07, 2.93, 21.96], [-4.15, 4.4, 21.96], [-4.21, 0.05, 23.98], [-2.05, 1.4, 24.01], [-1.93, 3.03, 25.89], [-4.22, 4.17, 25.82], [-3.86, 5.31, 27.98], [-1.67, 2.59, 28.42], [-8.28, 0.44, 7.97], [-6.21, 1.59, 7.33], [-6.21, 2.96, 9.42], [-8.28, 4.42, 9.59], [-8.29, 0.05, 11.66], [-6.21, 1.51, 11.56], [-6.22, 2.93, 13.67], [0.0, 4.4, 13.67], [0.0, 0.0, 15.74], [-6.22, 1.47, 15.74], [-6.22, 2.93, 17.81], [0.0, 4.4, 17.81], [0.0, 0.0, 19.89], [-6.22, 1.47, 19.89], [-6.22, 2.93, 21.96], [0.0, 4.4, 21.96], [-8.21, 0.01, 23.99], [-6.23, 1.53, 24.07], [-6.35, 2.8, 26.31], [-8.21, 4.52, 26.1], [-0.81, 5.58, 28.36], [-6.62, 1.14, 28.28], [-3.01, 4.33, 40.37], [-3.72, 0.38, 40.72], [-2.29, 2.4, 40.72], [-2.97, 1.36, 39.0], [-0.91, 1.34, 38.88], [-2.26, 5.29, 38.87], [-2.89, 4.24, 37.21], [-3.57, 0.34, 37.24], [-2.21, 2.27, 37.24], [-2.8, 1.24, 35.55], [-0.73, 1.24, 35.55], [-2.11, 5.15, 35.55], [-2.69, 4.09, 33.87], [-3.4, 0.18, 33.88], [-1.99, 2.16, 33.87], [-2.62, 1.12, 32.19], [-0.53, 1.13, 32.11], [-1.94, 5.01, 32.12], [-2.59, 4.01, 30.37], [-3.29, 0.12, 30.56], [-1.83, 2.16, 30.76], [-5.77, 0.42, 40.37], [-6.48, 2.34, 40.72], [-5.05, 4.35, 40.72], [-5.73, 3.32, 39.0], [-3.68, 3.29, 38.88], [-5.02, 1.39, 38.87], [-5.66, 0.33, 37.21], [-6.34, 2.3, 37.24], [-4.97, 4.22, 37.24], [-5.56, 3.19, 35.55], [-3.49, 3.19, 35.55], [-4.87, 1.24, 35.55], [-5.47, 0.19, 33.87], [-6.14, 2.15, 33.83], [-4.77, 4.11, 33.85], [-5.37, 3.11, 32.1], [-3.32, 3.09, 32.16], [-4.71, 1.14, 32.17], [-5.34, 0.22, 30.45], [-6.13, 2.08, 30.62], [-4.68, 4.08, 30.44], [-0.25, 2.37, 40.37], [-0.95, 4.29, 40.72], [-7.82, 0.44, 40.72], [-0.2, 5.27, 39.0], [-6.44, 5.25, 38.88], [-7.79, 3.34, 38.87], [-0.13, 2.28, 37.21], [-0.81, 4.25, 37.24], [-7.74, 0.32, 37.24], [-8.33, 5.15, 35.55], [-6.25, 5.15, 35.55], [-7.64, 3.19, 35.55], [-8.2, 2.14, 33.85], [-0.62, 4.1, 33.83], [-7.54, 0.18, 33.82], [-8.15, 5.0, 32.08], [-6.07, 5.07, 32.11], [-7.49, 3.04, 32.09], [-8.15, 2.04, 30.28], [-0.52, 3.97, 30.5], [-7.38, 0.16, 30.58]], "largest_force_eV_per_A": 0.01}, "notes_on_the_results": {"warnings": ["The Fermi level has reached r²SCAN's own conduction band, whose carriers hold it back, so the barriers are less sure. The edges are read just behind the relaxed atoms.", "A negative barrier's size isn't reliable, since the edges were corrected after the charge had settled, and the k-mesh misses the band's extremum. It means that there is little or no barrier, and that the other is about the gap.", "The joined cell has rearranged, moving an atom of S in CdS by 1.2 Å, and another search could end elsewhere."]}, "run_times": ["structure search with the learned potential PET-MAD and D3 (107 atoms): 188 s on 16 vCPUs (AMD EPYC).", "r²SCAN+rVV10 potentials and edges of a bulk crystal in our DFT code (2 atoms): 13 s on 16 vCPUs (Intel Xeon).", "HSE06 band edges of a bulk crystal in our DFT code (2 atoms): 7 s on 16 vCPUs (Intel Xeon).", "r²SCAN+rVV10 relaxation of a slab in our DFT code, 3 runs (44 to 107 atoms): 21 to 305 s each on 16 vCPUs (AMD EPYC).", "r²SCAN+rVV10 single point of a slab in our DFT code, 3 runs (44 to 107 atoms): 35 to 244 s each on 16 vCPUs (AMD EPYC, Intel Xeon)."]}